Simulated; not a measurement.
{"material": "amorphous Si₁₈Sb₁₇Ge₁₀Se₃₉S₁₅.₉", "family": "chalcogenide glasses", "design": {"Ge": 10, "As": 0, "Sb": 17, "Si": 18, "Ga": 0, "chalcogens": {"Se": 71, "S": 29}}, "nominal_atomic_percent": {"Si": 18, "Sb": 17, "Ge": 10, "Se": 39.05, "S": 15.95}, "method": "One small cell of this glass, which a learned potential quenched from the melt. r²SCAN-D3 in the DFT code relaxed the atoms without spin, in a cell whose volume the potential had set, and HSE06 was run on the result. A gap lies between a cell's highest filled and lowest empty levels at Γ. The gap without tail states leaves about four orbitals per hundred atoms out of each band. The formation energy is from the elements' crystals, with no correction. The quench is many orders of magnitude faster than any real melt's, and the glass has no hydrogen or pores, so a deposited film may be denser or lighter. This composition may crystallise or unmix when it is really melted. In tests r²SCAN-D3 lowered the potential's resting cells by 20 to 75 meV/atom, so the potential's structures are approximate.", "check_against_measurements": "None of these values has been checked against measurements.", "atoms_in_the_cell": {"Ge": 8, "S": 13, "Sb": 14, "Se": 32, "Si": 15}, "shows_crystalline_order": false, "formation_energy_ev_per_atom": -0.295, "r2scan_gap_ev": 0.981, "r2scan_gap_without_tail_states_ev": 1.807, "hse06_gap_ev": 1.371, "hse06_gap_without_tail_states_ev": 2.205, "relaxation": {"converged": true, "steps": 11, "energy_change_ev": -1.988, "largest_force_left_ev_per_angstrom": 0.037}, "structure_from_the_learned_potential": {"cubic_cell_side_angstrom": 13.576, "positions_angstrom": {"Ge": [[2.666, 2.255, 12.186], [7.005, 4.614, 8.957], [5.929, 3.744, 6.689], [13.54, 4.811, 2.348], [13.322, 9.448, 11.676], [4.154, 12.097, 12.394], [8.561, 12.52, 13.167], [13.123, 2.912, 10.197]], "S": [[11.298, 5.724, 10.906], [3.261, 10.396, 4.864], [3.025, 10.283, 11.346], [12.41, 5.681, 4.231], [3.634, 3.895, 6.96], [12.213, 0.085, 6.934], [9.705, 11.518, 5.652], [1.678, 6.608, 6.009], [3.963, 10.343, 7.989], [1.172, 12.094, 9.158], [1.826, 10.481, 1.633], [11.102, 8.655, 12.609], [7.623, 9.592, 7.721]], "Sb": [[6.849, 5.039, 12.48], [6.929, 10.53, 11.426], [5.737, 10.104, 2.085], [3.205, 1.415, 4.522], [4.917, 7.146, 12.832], [5.504, 8.161, 10.231], [1.008, 7.086, 12.522], [9.106, 9.557, 9.723], [12.495, 1.697, 0.371], [11.979, 2.578, 7.502], [10.452, 9.826, 1.33], [10.193, 3.431, 13.379], [8.002, 6.8, 10.342], [7.23, 8.702, 0.026]], "Se": [[5.968, 1.593, 7.935], [6.97, 5.443, 2.879], [12.352, 8.923, 2.82], [8.988, 3.175, 9.212], [11.215, 5.61, 1.018], [4.151, 8.005, 2.431], [1.788, 13.443, 12.65], [12.912, 2.458, 2.793], [5.156, 6.878, 5.884], [5.44, 3.91, 10.666], [3.015, 0.033, 6.732], [6.269, 12.25, 5.583], [0.262, 12.307, 4.025], [12.631, 8.847, 9.375], [12.324, 0.61, 10.755], [1.917, 2.06, 9.705], [5.833, 2.162, 4.443], [7.888, 1.157, 12.245], [3.246, 4.693, 3.331], [7.264, 13.005, 1.644], [12.017, 11.819, 0.747], [7.331, 8.975, 3.806], [4.626, 13.136, 10.183], [8.866, 13.001, 8.647], [0.578, 3.081, 6.197], [9.131, 1.583, 5.75], [5.287, 2.718, 0.923], [11.941, 5.788, 7.514], [3.812, 13.221, 2.721], [1.275, 6.017, 10.134], [0.497, 3.445, 12.787], [8.943, 2.713, 1.967]], "Si": [[3.404, 5.421, 5.537], [2.344, 11.634, 3.377], [12.744, 6.587, 9.52], [0.004, 5.263, 5.928], [7.328, 1.576, 0.839], [7.972, 11.497, 6.937], [3.188, 11.485, 9.618], [10.175, 13.33, 6.647], [5.85, 7.26, 3.732], [0.943, 0.136, 10.523], [13.402, 10.868, 2.29], [5.361, 3.824, 2.952], [12.001, 6.667, 12.704], [8.193, 1.552, 7.847], [4.157, 11.688, 6.327]]}}, "structure_relaxed_by_dft": {"cubic_cell_side_angstrom": 13.576, "positions_angstrom": {"Ge": [[2.605, 1.902, 12.2], [7.233, 4.658, 8.829], [6.226, 3.779, 6.509], [13.333, 4.945, 2.543], [0.35, 9.746, 11.683], [3.726, 11.982, 12.442], [8.22, 12.518, 12.868], [12.606, 2.718, 10.222]], "S": [[11.425, 5.997, 10.937], [3.3, 10.377, 4.667], [2.905, 10.064, 11.138], [12.309, 5.765, 4.526], [3.896, 3.924, 6.87], [12.202, 0.214, 6.969], [9.777, 11.467, 5.721], [1.835, 6.684, 5.888], [3.883, 10.361, 7.885], [1.032, 12.044, 9.004], [1.639, 10.356, 1.655], [10.913, 8.795, 12.613], [7.6, 9.55, 7.777]], "Sb": [[6.936, 5.239, 12.689], [6.845, 10.299, 11.276], [5.929, 10.008, 2.276], [3.182, 1.502, 4.325], [4.867, 7.231, 12.884], [5.353, 8.004, 10.136], [0.995, 7.262, 12.807], [9.167, 9.372, 9.789], [12.75, 1.812, 0.655], [11.946, 2.774, 7.46], [10.314, 9.845, 1.214], [10.482, 3.421, 13.199], [7.94, 6.802, 10.319], [7.216, 8.705, 0.049]], "Se": [[5.92, 1.67, 7.897], [7.233, 5.296, 3.114], [12.152, 8.862, 2.755], [9.152, 3.058, 9.184], [11.073, 5.643, 0.95], [4.443, 7.858, 2.493], [1.44, 13.16, 12.603], [12.539, 2.713, 3.036], [5.297, 7.014, 5.988], [5.678, 4.237, 10.64], [2.936, 0.016, 6.457], [6.292, 12.133, 5.555], [0.126, 12.155, 4.096], [13.161, 8.966, 9.48], [11.971, 0.275, 10.723], [1.463, 1.975, 9.839], [5.787, 1.906, 4.108], [7.778, 1.187, 11.969], [3.465, 4.833, 3.305], [7.036, 13.082, 1.354], [11.83, 11.93, 0.868], [7.66, 8.829, 3.873], [4.381, 13.082, 10.279], [8.834, 12.955, 8.582], [0.762, 3.244, 6.455], [8.99, 1.463, 5.734], [5.412, 3.051, 0.69], [12.216, 5.93, 7.753], [3.423, 13.283, 2.437], [1.432, 5.91, 10.616], [1.108, 3.337, 13.516], [9.121, 2.502, 1.685]], "Si": [[3.592, 5.527, 5.565], [2.189, 11.611, 3.31], [13.1, 6.732, 9.728], [0.12, 5.366, 6.035], [7.344, 1.623, 0.571], [7.97, 11.407, 6.905], [3.029, 11.477, 9.508], [10.235, 13.354, 6.62], [6.109, 7.17, 3.862], [0.588, 13.538, 10.48], [13.208, 10.832, 2.303], [5.503, 3.815, 2.894], [11.972, 6.919, 12.783], [8.108, 1.543, 7.851], [4.086, 11.659, 6.199]]}}, "run_times": ["a learned potential's quench at 0.5 K/ps in LAMMPS, 4 melts to a run, 4 runs (400 to 401 atoms): 4,501 to 5,029 s each on 4 vCPUs (Intel Xeon).", "a learned potential's quench of 6 small cells in LAMMPS (82 atoms): 260 s on 4 vCPUs (AMD EPYC).", "r²SCAN-D3 relaxation, 6 runs (80 to 82 atoms): 63 to 196 s each on 16 vCPUs (AMD EPYC, Intel Xeon).", "r²SCAN-D3 single point, 6 runs (80 to 82 atoms): 12 to 20 s each on 16 vCPUs (AMD EPYC, Intel Xeon).", "HSE06 single point, 6 runs (80 to 82 atoms): 34 to 76 s each on 16 vCPUs (AMD EPYC, Intel Xeon)."]}